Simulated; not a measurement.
{"material": "I4/mmm Sr₂TiO₄(001) on F-43m ZnS(100)", "family": "junctions of semiconductors and insulators", "design": {"substrate": "ZnS", "film": "Sr2TiO4", "fit": 1}, "method": "One abrupt interface between two stoichiometric slabs in vacuum, at 0 K, with the film strained to the substrate. Indices are on the axes of each space group's standard setting. Each crystal was relaxed beforehand in r²SCAN+rVV10 in VASP. The learned potential PET-MAD ranked its faces and endings, and with D3 chose the arrangement, and but for magnetic metals and some other magnets set the film's thinning and inner displacements and each slab's far face, which DFT holds as they are. r²SCAN+rVV10 in our DFT code (PAW, 480 eV, dipole correction) relaxed up to 6 Å on each side of the interface, and the same atoms of each slab alone, for up to three pairs of endings. The values are those of the pair with the highest work of separation less the cost of its two cuts, which is the potential's less what the bare slabs gain in DFT. Band edges are those of the unstrained bulk crystals in HSE06, plus any spin–orbit shift from r²SCAN in VASP, lined up by the atoms' potentials in each slab's middle, and followed to the interface along any field there.", "check_against_measurements": {"summary": "The valence offsets were compared with published measurements on 103 pairs, whatever face was measured, and the conduction offsets on 40, many of them derived from measured gaps. They were 0.91 and 0.93 eV off (root mean square). Half of the valence offsets were within 0.38 eV, but 19 missed by over 1 eV, and the worst by 3.9 eV. Sorted afterwards, those with a face that is said to be made neutral by a partly filled plane, or with a warning of a field, did no better than predicting no change, and those with a gap of over 6 eV were about 1.2 eV off. The work and the dipole are unchecked. About a fifth of the library was added after this comparison: most of its magnets, ordered alloys and semimetals, every crystal of over 24 atoms, and those with Pr, Nd or a noble gas.", "properties": {"valence offset": {"bar": "missed, with a mean error in a change of 0.92 eV, against a bar of 0.35 and 1.76 for predicting no change", "least_change_taken_as_resolved": "0.95 eV"}, "conduction offset": {"bar": "missed, with a mean error in a change of 0.70 eV, against a bar of 0.35 and 1.42 for predicting no change", "least_change_taken_as_resolved": "0.95 eV"}}}, "known_limit": "Our DFT code often warns that a k-mesh, which is shifted off Γ, lacks the crystal's symmetry. For 107 bulk crystals with that warning, the HSE06 gaps were within 0.1 eV of VASP's. Its effect on the slabs is untested.", "warnings": ["Nothing tests how far the two crystals would react in time, or whether this interface could be grown. Other faces, endings or oxygen contents can give very different values."], "caution": "Some of these results are doubtful; see the notes after them.", "substrate": {"formula": "ZnS", "space_group": "F-43m", "lattice_lengths_A": [5.37, 5.37, 5.37], "face": "(100)", "cells_in_the_ending": 2, "outer_planes_before_relaxing": "Zn, S₂ at 1.3 Å, Zn₂ at 2.7 Å", "on_the_relaxed_bare_face": "each element's outermost atom lies at a depth of 0.0 Å for Zn and 0.2 Å for S", "hse06_gap_eV": 3.4, "r2scan_rvv10_gap_without_spin_orbit_coupling_eV": 2.7, "spin_orbit_coupling_included": true, "bare_ionisation_energy_eV": 6.3, "bare_electron_affinity_eV": 2.9}, "film": {"formula": "Sr2TiO4", "space_group": "I4/mmm", "lattice_lengths_A": [3.881, 3.881, 12.579], "face": "(001)", "cells_in_the_ending": 1, "outer_planes_before_relaxing": "SrO, TiO₂ at 2.0 Å", "on_the_relaxed_bare_face": "each element's outermost atom lies at a depth of 0.0 Å for O, 0.1 Å for Sr and 2.0 Å for Ti", "note": "The lattice lengths are the unstrained crystal's, and the bare levels the strained film's.", "hse06_gap_eV": 3.53, "r2scan_rvv10_gap_without_spin_orbit_coupling_eV": 2.43, "spin_orbit_coupling_included": true, "bare_ionisation_energy_eV": 4.7, "bare_electron_affinity_eV": 1.16}, "fit": "2 cells of Sr₂TiO₄(001) on 2 of ZnS(100), with [110] along [001], in 28.8 Å² and 70 atoms; the film is strained by −2.2% and −2.2% in the plane and +1.6% along its normal", "values": {"valence_offset_eV": -1.14, "conduction_offset_eV": -1.01, "work_of_separation_J_per_m2": 1.17, "shortest_distance_across_A": 1.93, "interface_dipole_eV": -2.75, "alignment": "staggered (type II), with the lower conduction edge in Sr₂TiO₄ and the higher valence edge in ZnS"}, "standard_errors": {}, "definitions": {"valence_offset_eV": "The film's valence edge less the substrate's.", "conduction_offset_eV": "The film's conduction edge less the substrate's.", "work_of_separation_J_per_m2": "The energy to part the interface into two relaxed slabs, with the film still strained.", "shortest_distance_across_A": "The shortest distance between an atom of the substrate and one of the film.", "interface_dipole_eV": "How far joining raises the film's levels against the substrate's, from where a common vacuum level puts them."}, "search": ["the learned potential PET-MAD, with D3's dispersion, relaxed 32 placings of 2 pairs of endings, and has a work of separation of 1.22 J/m² for this one", "ZnS(100) is made neutral by a partly filled outer plane, and ends, before relaxing and in 2 cells of its face, in Zn, S₂ at 1.3 Å, Zn₂ at 2.7 Å", "Sr₂TiO₄ ends, before relaxing and in one cell of its face, in SrO, TiO₂ at 2.0 Å"], "other_endings": ["in the same DFT with ZnS ending in S, Zn₂ at 1.3 Å, S₂ at 2.7 Å, which ranks 1.14 J/m² behind: valence offset +2.61 eV, conduction offset +2.74 eV, dipole −0.77 eV and work of separation 0.32 J/m², with a bare ionisation energy of 8.08 eV for ZnS and O–S nearest across (its joined cell's furthest atom, of Zn, moved 0.44 Å; less sure, for charge in r²SCAN's own bands)"], "bonding": "shortest distance across 1.93 Å (O–Zn, the film's atom first); contacts within 1.17 times their covalent radii and 0.7 Å of both atoms' shortest: O–Zn 3.5 per nm² at 1.93 Å, Sr–S 6.9 per nm² at 3.14 Å", "structure": {"cell_A": [[3.798, 3.798, 0.0], [-3.798, 3.798, 0.0], [0.0, 0.0, 50.4]], "symbols": "Zn S S Zn Zn S S Zn Zn S S Zn Zn S S Zn Zn S S Zn Zn S S Zn Zn S S Zn O Sr Ti O O Sr O O Sr Ti O O Sr O O Sr Ti O O Sr O O Sr Ti O O Sr O O Sr Ti O O Sr O O Sr Ti O O Sr O", "substrate_atoms": 28, "positions_from_the_learned_potential_A": [[1.89, 1.9, 7.22], [-0.21, 1.9, 7.42], [0.2, 5.7, 7.42], [3.8, 3.8, 8.81], [-0.0, 3.8, 8.81], [1.9, 3.78, 10.16], [-1.9, 3.82, 10.16], [1.9, 1.9, 11.52], [-1.9, 1.9, 11.5], [-0.0, 1.9, 12.84], [0.0, 5.7, 12.84], [-3.8, 3.8, 14.19], [0.0, 3.8, 14.19], [1.9, 3.8, 15.53], [-1.9, 3.8, 15.53], [1.9, 1.9, 16.87], [-1.9, 1.9, 16.87], [0.0, 1.9, 18.22], [0.0, 5.7, 18.22], [-3.78, 3.8, 19.56], [-0.01, 3.8, 19.55], [1.89, 3.8, 20.88], [-1.89, 3.8, 20.92], [1.88, 1.93, 22.23], [1.88, 5.66, 22.23], [-0.0, 1.75, 23.6], [-0.0, 5.85, 23.6], [-0.3, 3.8, 24.37], [3.16, 3.8, 43.18], [1.27, 5.7, 43.03], [3.17, 3.8, 41.21], [-0.64, 5.7, 41.19], [-2.53, 3.8, 41.19], [1.27, 5.7, 39.31], [3.16, 3.8, 39.17], [1.27, 5.7, 36.82], [3.17, 3.8, 36.68], [1.27, 5.7, 34.8], [-2.53, 3.8, 34.8], [-0.63, 5.7, 34.8], [3.17, 3.8, 32.92], [1.27, 5.7, 32.78], [3.17, 3.81, 30.44], [1.27, 5.7, 30.29], [3.17, 3.79, 28.34], [-0.85, 5.68, 28.4], [-2.51, 3.59, 28.35], [1.32, 5.72, 26.45], [3.11, 3.79, 26.49], [-0.64, 3.8, 43.18], [1.27, 1.9, 43.03], [-0.63, 3.8, 41.21], [-0.64, 1.9, 41.19], [1.26, 3.8, 41.19], [1.27, 1.9, 39.31], [-0.64, 3.8, 39.17], [1.27, 1.9, 36.82], [-0.63, 3.8, 36.68], [1.27, 1.9, 34.8], [1.27, 3.8, 34.8], [-0.63, 1.9, 34.8], [-0.63, 3.8, 32.92], [1.27, 1.9, 32.78], [-0.64, 3.79, 30.4], [1.26, 1.9, 30.29], [-0.62, 3.8, 28.47], [-0.41, 1.92, 28.37], [1.25, 4.03, 28.4], [1.3, 1.85, 26.45], [-0.63, 3.8, 26.28]], "relaxed_positions_A": [[1.89, 1.9, 7.22], [-0.21, 1.9, 7.42], [0.2, 5.7, 7.42], [3.8, 3.8, 8.81], [-0.0, 3.8, 8.81], [1.9, 3.78, 10.16], [-1.9, 3.82, 10.16], [1.9, 1.9, 11.52], [-1.9, 1.9, 11.5], [0.0, 1.9, 12.84], [0.0, 5.7, 12.84], [-3.8, 3.8, 14.19], [0.0, 3.8, 14.19], [1.9, 3.8, 15.53], [-1.9, 3.8, 15.53], [1.9, 1.9, 16.87], [-1.9, 1.9, 16.87], [0.0, 1.9, 18.22], [0.0, 5.7, 18.22], [-3.78, 3.8, 19.56], [-0.01, 3.8, 19.55], [1.9, 3.8, 20.87], [-1.89, 3.8, 20.91], [1.88, 1.93, 22.23], [1.88, 5.66, 22.23], [0.0, 1.75, 23.6], [0.0, 5.85, 23.6], [-0.31, 3.8, 24.37], [3.16, 3.8, 43.18], [1.26, 5.7, 43.04], [3.16, 3.8, 41.21], [-0.64, 5.7, 41.2], [-2.54, 3.8, 41.2], [1.26, 5.7, 39.31], [3.16, 3.8, 39.18], [1.26, 5.7, 36.83], [3.16, 3.8, 36.68], [1.26, 5.7, 34.81], [-2.53, 3.8, 34.81], [-0.64, 5.7, 34.81], [3.16, 3.8, 32.93], [1.26, 5.7, 32.79], [3.17, 3.8, 30.45], [1.26, 5.71, 30.3], [3.16, 3.79, 28.35], [-0.85, 5.68, 28.41], [-2.51, 3.59, 28.37], [1.31, 5.72, 26.46], [3.11, 3.79, 26.5], [-0.64, 3.8, 43.18], [1.26, 1.91, 43.04], [-0.64, 3.8, 41.21], [-0.64, 1.9, 41.2], [1.26, 3.8, 41.2], [1.26, 1.9, 39.31], [-0.64, 3.8, 39.18], [1.26, 1.9, 36.83], [-0.64, 3.8, 36.68], [1.26, 1.9, 34.81], [1.26, 3.8, 34.81], [-0.64, 1.9, 34.81], [-0.64, 3.8, 32.93], [1.26, 1.9, 32.79], [-0.65, 3.79, 30.42], [1.26, 1.9, 30.3], [-0.62, 3.8, 28.5], [-0.41, 1.92, 28.39], [1.24, 4.02, 28.41], [1.29, 1.86, 26.46], [-0.64, 3.8, 26.27]], "largest_force_eV_per_A": 0.028}, "notes_on_the_results": {"warnings": ["ZnS's bare levels, and so the dipole, are those of its partly filled plane, and may be far from a real surface's. So may the line-up, where the crystals hardly bond."]}, "run_times": ["structure search with the learned potential PET-MAD and D3 (70 atoms): 184 s on 16 vCPUs (AMD EPYC).", "r²SCAN+rVV10 potentials and edges of a bulk crystal in our DFT code, 2 runs (2 to 7 atoms): 4 s each on 16 vCPUs (AMD EPYC).", "HSE06 band edges of a bulk crystal in our DFT code, 2 runs (2 to 7 atoms): 5 to 9 s each on 16 vCPUs (AMD EPYC, Intel Xeon).", "r²SCAN+rVV10 relaxation of a slab in our DFT code, 5 runs (28 to 70 atoms): 24 to 839 s each on 16 vCPUs (Intel Xeon).", "r²SCAN+rVV10 single point of a slab in our DFT code, 5 runs (28 to 70 atoms): 19 to 273 s each on 16 vCPUs (Intel Xeon)."]}